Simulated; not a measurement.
{"material": "P2/c ScTaO₄(010) on C2/c ZnSiO₃(110)", "family": "junctions of semiconductors and insulators", "design": {"substrate": "ZnSiO3", "film": "ScTaO4", "fit": 1}, "method": "One abrupt interface between two stoichiometric slabs in vacuum, at 0 K, with the film strained to the substrate. Indices are on the axes of each space group's standard setting. Each crystal was relaxed beforehand in r²SCAN+rVV10 in VASP. The learned potential PET-MAD ranked its faces and endings, and with D3 chose the arrangement, and but for magnetic metals and some other magnets set the film's thinning and inner displacements and each slab's far face, which DFT holds as they are. r²SCAN+rVV10 in our DFT code (PAW, 480 eV, dipole correction) relaxed up to 6 Å on each side of the interface, and the same atoms of each slab alone, for up to three pairs of endings. The values are those of the pair with the highest work of separation less the cost of its two cuts, which is the potential's less what the bare slabs gain in DFT. Band edges are those of the unstrained bulk crystals in HSE06, plus any spin–orbit shift from r²SCAN in VASP, lined up by the atoms' potentials in each slab's middle, and followed to the interface along any field there.", "check_against_measurements": {"summary": "The valence offsets were compared with published measurements on 103 pairs, whatever face was measured, and the conduction offsets on 40, many of them derived from measured gaps. They were 0.91 and 0.93 eV off (root mean square). Half of the valence offsets were within 0.38 eV, but 19 missed by over 1 eV, and the worst by 3.9 eV. Sorted afterwards, those with a face that is said to be made neutral by a partly filled plane, or with a warning of a field, did no better than predicting no change, and those with a gap of over 6 eV were about 1.2 eV off. The work and the dipole are unchecked. About a fifth of the library was added after this comparison: most of its magnets, ordered alloys and semimetals, every crystal of over 24 atoms, and those with Pr, Nd or a noble gas.", "properties": {"valence offset": {"bar": "missed, with a mean error in a change of 0.92 eV, against a bar of 0.35 and 1.76 for predicting no change", "least_change_taken_as_resolved": "0.95 eV"}, "conduction offset": {"bar": "missed, with a mean error in a change of 0.70 eV, against a bar of 0.35 and 1.42 for predicting no change", "least_change_taken_as_resolved": "0.95 eV"}}}, "warnings": ["Nothing tests how far the two crystals would react in time, or whether this interface could be grown. Other faces, endings or oxygen contents can give very different values."], "caution": "Some of these results are doubtful; see the notes after them.", "substrate": {"formula": "ZnSiO3", "space_group": "C2/c", "lattice_lengths_A": [9.714, 9.108, 5.284], "face": "(110)", "cells_in_the_ending": 1, "outer_planes_before_relaxing": "O, ZnO at 0.5 Å, ZnSiO at 1.2 Å, O at 1.9 Å", "on_the_relaxed_bare_face": "each element's outermost atom lies at a depth of 0.0 Å for O, 0.6 Å for Zn and 1.0 Å for Si", "hse06_gap_eV": 5.55, "r2scan_rvv10_gap_without_spin_orbit_coupling_eV": 4.15, "spin_orbit_coupling_included": true, "bare_ionisation_energy_eV": 9.29, "bare_electron_affinity_eV": 3.74}, "film": {"formula": "ScTaO4", "space_group": "P2/c", "lattice_lengths_A": [4.803, 5.675, 5.108], "face": "(010)", "cells_in_the_ending": 1, "outer_planes_before_relaxing": "O₂, Sc at 0.4 Å, Ta at 1.2 Å, O₂ at 1.6 Å", "on_the_relaxed_bare_face": "each element's outermost atom lies at a depth of 0.0 Å for O, 0.6 Å for Sc and 1.2 Å for Ta", "note": "The lattice lengths are the unstrained crystal's, and the bare levels the strained film's.", "hse06_gap_eV": 5.79, "r2scan_rvv10_gap_without_spin_orbit_coupling_eV": 4.66, "spin_orbit_coupling_included": true, "bare_ionisation_energy_eV": 7.96, "bare_electron_affinity_eV": 2.17}, "fit": "3 cells of ScTaO₄(010) on 2 of ZnSiO₃(110), with [101] along [1-10], in 67.9 Å² and 264 atoms; the film is strained by −3.6% and −4.3% in the plane and +4.4% along its normal", "values": {"valence_offset_eV": 0.42, "conduction_offset_eV": 0.67, "work_of_separation_J_per_m2": 1.1, "shortest_distance_across_A": 1.93, "interface_dipole_eV": -0.91, "alignment": "staggered (type II), with the lower conduction edge in ZnSiO₃ and the higher valence edge in ScTaO₄"}, "standard_errors": {}, "definitions": {"valence_offset_eV": "The film's valence edge less the substrate's.", "conduction_offset_eV": "The film's conduction edge less the substrate's.", "work_of_separation_J_per_m2": "The energy to part the interface into two relaxed slabs, with the film still strained.", "shortest_distance_across_A": "The shortest distance between an atom of the substrate and one of the film.", "interface_dipole_eV": "How far joining raises the film's levels against the substrate's, from where a common vacuum level puts them."}, "search": ["the learned potential PET-MAD, with D3's dispersion, relaxed 32 placings, and has a work of separation of 1.11 J/m² for this one", "ZnSiO₃ ends, before relaxing and in one cell of its face, in O, ZnO at 0.5 Å, ZnSiO at 1.2 Å, O at 1.9 Å", "ScTaO₄ ends, before relaxing and in one cell of its face, in O₂, Sc at 0.4 Å, Ta at 1.2 Å, O₂ at 1.6 Å"], "other_endings": [], "bonding": "shortest distance across 1.93 Å (O–Zn, the film's atom first); contacts within 1.17 times their covalent radii and 0.7 Å of both atoms' shortest: O–Zn 4.4 per nm² at 1.93–2.11 Å, Sc–O 4.4 per nm² at 2.01–2.35 Å", "structure": {"cell_A": [[-1.743, 6.426, 0.0], [-10.567, 0.0, 0.0], [0.0, 0.0, 56.0]], "symbols": "O Zn O O Si Zn O O O Si Si O O O Zn Si O O Zn O O Zn O O Si Zn O O O Si Si O O O Zn Si O O Zn O O Zn O O Si Zn O O O Si Si O O O Zn Si O O Zn O O Zn O O Si Zn O O O Si Si O O O Zn Si O O Zn O O Zn O O Si Zn O O O Si Si O O O Zn Si O O Zn O O Zn O O Si Zn O O O Si Si O O O Zn Si O O Zn O O O Sc Ta O O O O Ta Sc O O O O Sc Ta O O O O Ta Sc O O O O Sc Ta O O O O Ta Sc O O O O Sc Ta O O O O Ta Sc O O O O Sc Ta O O O O Ta Sc O O O O Sc Ta O O O O Ta Sc O O O O Sc Ta O O O O Ta Sc O O O O Sc Ta O O O O Ta Sc O O O O Sc Ta O O O O Ta Sc O O O O Sc Ta O O O O Ta Sc O O O O Sc Ta O O O O Ta Sc O O O O Sc Ta O O O O Ta Sc O O", "substrate_atoms": 120, "positions_from_the_learned_potential_A": [[-4.95, 5.27, 6.8], [-3.86, 0.52, 7.44], [-4.87, 2.44, 7.3], [-2.0, 6.35, 8.22], [-4.85, 4.02, 7.77], [-0.99, 1.72, 8.47], [-3.57, 4.19, 8.79], [-2.75, 1.09, 9.01], [-6.23, 3.98, 8.78], [-2.2, 5.01, 9.09], [-3.2, 1.4, 10.53], [-4.73, 2.02, 10.51], [-2.31, 5.38, 10.66], [-2.07, 2.47, 11.05], [-3.91, 4.83, 11.5], [-5.84, 2.44, 11.66], [-3.17, 0.18, 11.61], [-5.47, 3.92, 12.16], [-6.55, 5.7, 12.37], [-0.5, 1.28, 12.79], [-2.93, 5.03, 13.29], [-2.16, 0.61, 13.71], [-3.25, 2.39, 13.92], [-5.57, 6.12, 14.38], [-2.94, 3.88, 14.44], [-4.81, 1.47, 14.56], [-1.47, 3.9, 15.16], [-1.08, 0.83, 15.48], [-4.11, 4.26, 15.52], [-5.58, 4.98, 15.53], [-1.39, 1.36, 16.97], [-2.86, 2.08, 16.99], [-5.89, 5.51, 17.03], [-5.5, 2.44, 17.35], [-2.16, 4.87, 17.94], [-4.03, 2.46, 18.06], [-1.4, 0.21, 18.13], [-3.72, 3.95, 18.59], [-4.81, 5.73, 18.8], [-4.04, 1.31, 19.22], [-6.47, 5.06, 19.71], [-0.42, 0.64, 20.13], [-1.55, 2.43, 20.34], [-3.79, 6.16, 20.93], [-1.19, 3.9, 20.85], [-3.07, 1.49, 20.99], [-4.95, 3.91, 21.54], [-4.61, 0.9, 21.89], [-2.27, 4.33, 22.04], [-3.82, 4.98, 22.06], [-4.89, 1.4, 23.4], [-1.02, 2.14, 23.53], [-4.15, 5.34, 23.59], [-3.63, 2.37, 23.84], [-5.7, 5.0, 24.71], [-2.22, 2.26, 24.66], [-5.0, 0.21, 24.46], [-1.85, 3.74, 25.31], [-3.0, 5.66, 25.27], [-2.21, 1.0, 25.66], [-10.23, 5.27, 6.8], [-9.14, 0.52, 7.44], [-10.16, 2.44, 7.3], [-7.29, 6.35, 8.22], [-10.14, 4.02, 7.77], [-6.28, 1.72, 8.47], [-8.86, 4.19, 8.79], [-8.03, 1.09, 9.01], [-11.51, 3.98, 8.78], [-7.48, 5.01, 9.09], [-8.48, 1.4, 10.53], [-10.01, 2.02, 10.51], [-7.59, 5.38, 10.66], [-7.35, 2.47, 11.05], [-9.19, 4.83, 11.5], [-11.12, 2.44, 11.66], [-8.46, 0.18, 11.61], [-10.75, 3.92, 12.16], [-11.83, 5.7, 12.37], [-5.78, 1.28, 12.79], [-8.22, 5.03, 13.29], [-7.45, 0.61, 13.71], [-8.53, 2.39, 13.92], [-10.86, 6.12, 14.38], [-8.22, 3.88, 14.44], [-10.09, 1.47, 14.56], [-6.75, 3.9, 15.16], [-6.37, 0.83, 15.48], [-9.4, 4.26, 15.52], [-10.86, 4.98, 15.53], [-6.68, 1.36, 16.97], [-8.14, 2.08, 16.99], [-11.17, 5.51, 17.03], [-10.78, 2.44, 17.35], [-7.45, 4.87, 17.94], [-9.32, 2.46, 18.06], [-6.68, 0.21, 18.13], [-9.01, 3.95, 18.59], [-10.09, 5.73, 18.8], [-9.32, 1.31, 19.22], [-11.76, 5.06, 19.71], [-5.71, 0.64, 20.13], [-6.76, 2.42, 20.33], [-9.12, 6.16, 20.83], [-6.44, 3.9, 20.87], [-8.33, 1.54, 20.97], [-10.28, 3.89, 21.53], [-9.91, 0.92, 21.82], [-7.65, 4.28, 21.92], [-9.11, 4.97, 21.93], [-10.19, 1.29, 23.36], [-6.31, 2.19, 23.39], [-9.58, 5.39, 23.43], [-8.98, 2.31, 23.76], [-11.33, 4.63, 23.84], [-7.52, 2.56, 24.45], [-12.08, 6.38, 24.23], [-7.37, 4.1, 24.84], [-8.49, 5.92, 24.95], [-7.4, 1.5, 25.65], [-5.54, 1.92, 49.2], [-6.23, 5.67, 49.2], [-1.78, 1.65, 48.6], [-5.02, 0.58, 48.02], [-4.33, 4.03, 47.45], [-3.34, 1.42, 47.46], [-6.26, 5.73, 46.3], [-5.51, 1.87, 46.31], [-3.83, 2.72, 45.82], [-4.7, 5.93, 44.99], [-3.13, 1.5, 44.59], [-4.53, 3.94, 44.59], [-5.71, 1.79, 43.27], [-6.05, 5.79, 43.27], [-1.78, 1.65, 42.91], [-5.01, 0.58, 42.02], [-4.33, 3.97, 41.58], [-3.33, 1.47, 41.58], [-6.25, 5.75, 40.38], [-5.51, 1.83, 40.38], [-3.83, 2.72, 39.94], [-4.7, 5.93, 39.06], [-3.13, 1.51, 38.69], [-4.54, 3.94, 38.69], [-5.71, 1.79, 37.35], [-6.05, 5.79, 37.35], [-1.78, 1.65, 36.98], [-5.01, 0.58, 36.1], [-4.33, 3.97, 35.66], [-3.33, 1.47, 35.66], [-6.25, 5.75, 34.45], [-5.51, 1.83, 34.46], [-3.83, 2.72, 34.01], [-4.7, 5.93, 33.13], [-3.13, 1.51, 32.77], [-4.54, 3.94, 32.77], [-5.64, 1.77, 31.61], [-6.03, 5.78, 31.46], [-1.77, 1.65, 31.04], [-4.92, 0.67, 30.25], [-4.47, 4.33, 29.7], [-3.22, 1.37, 29.69], [-6.3, 6.02, 28.47], [-5.59, 2.21, 29.07], [-4.55, 3.53, 27.85], [-3.03, 0.52, 27.53], [-4.36, 1.99, 26.87], [-4.54, 4.97, 26.51], [-3.18, 6.2, 49.2], [-2.13, 3.53, 49.2], [-9.99, 5.94, 48.6], [-2.66, 4.87, 48.02], [-10.79, 1.89, 47.45], [-11.55, 5.7, 47.46], [-2.16, 3.59, 46.3], [-3.15, 6.15, 46.31], [-10.3, 0.58, 45.82], [-11.17, 3.79, 44.99], [-11.34, 5.78, 44.59], [-11.0, 1.8, 44.59], [-3.35, 6.08, 43.27], [-1.95, 3.65, 43.27], [-9.99, 5.94, 42.91], [-2.65, 4.86, 42.02], [-10.8, 1.83, 41.58], [-11.54, 5.75, 41.58], [-2.15, 3.61, 40.38], [-3.15, 6.12, 40.38], [-10.3, 0.58, 39.94], [-11.17, 3.79, 39.06], [-11.33, 5.79, 38.69], [-11.0, 1.79, 38.69], [-3.35, 6.08, 37.35], [-1.95, 3.65, 37.35], [-9.99, 5.94, 36.98], [-2.65, 4.86, 36.1], [-10.8, 1.83, 35.66], [-11.54, 5.75, 35.66], [-2.15, 3.61, 34.45], [-3.15, 6.12, 34.46], [-10.3, 0.58, 34.01], [-11.17, 3.79, 33.13], [-11.33, 5.79, 32.77], [-11.0, 1.79, 32.77], [-3.28, 6.09, 31.41], [-1.99, 3.66, 31.3], [-9.95, 5.94, 31.03], [-2.65, 4.93, 30.1], [-10.8, 1.91, 29.71], [-11.49, 5.69, 29.64], [-2.57, 3.69, 28.26], [-3.08, 6.34, 28.47], [-10.18, 0.69, 27.99], [-11.34, 3.86, 27.38], [-11.42, 5.77, 26.82], [-10.67, 2.06, 26.86], [-9.65, 4.06, 49.2], [-8.6, 1.39, 49.2], [-5.88, 3.8, 48.6], [-9.12, 2.73, 48.02], [-8.43, 6.18, 47.45], [-7.45, 3.56, 47.46], [-8.62, 1.44, 46.3], [-9.61, 4.01, 46.31], [-7.94, 4.87, 45.82], [-7.06, 1.65, 44.99], [-7.23, 3.64, 44.59], [-8.64, 6.09, 44.59], [-9.82, 3.94, 43.27], [-8.41, 1.51, 43.27], [-5.88, 3.79, 42.91], [-9.12, 2.72, 42.02], [-8.44, 6.12, 41.58], [-7.43, 3.61, 41.58], [-8.61, 1.47, 40.38], [-9.62, 3.98, 40.38], [-7.94, 4.86, 39.94], [-7.06, 1.65, 39.06], [-7.23, 3.65, 38.69], [-8.64, 6.08, 38.69], [-9.82, 3.94, 37.35], [-8.41, 1.51, 37.35], [-5.88, 3.79, 36.98], [-9.12, 2.72, 36.1], [-8.44, 6.12, 35.66], [-7.43, 3.61, 35.66], [-8.61, 1.47, 34.45], [-9.62, 3.98, 34.46], [-7.94, 4.86, 34.01], [-7.06, 1.65, 33.13], [-7.23, 3.65, 32.77], [-8.64, 6.08, 32.77], [-9.87, 3.95, 31.45], [-8.42, 1.49, 31.44], [-5.85, 3.73, 31.1], [-9.14, 2.73, 30.23], [-8.39, 6.22, 29.69], [-7.52, 3.76, 29.97], [-8.5, 1.49, 28.61], [-9.58, 3.97, 28.53], [-7.84, 4.79, 28.24], [-6.78, 1.42, 27.55], [-6.62, 3.61, 27.39], [-8.52, 5.86, 26.88]], "relaxed_positions_A": [[-4.95, 5.27, 6.8], [-3.86, 0.52, 7.44], [-4.87, 2.44, 7.3], [-2.0, 6.35, 8.22], [-4.85, 4.02, 7.77], [-0.99, 1.72, 8.47], [-3.57, 4.19, 8.79], [-2.75, 1.09, 9.01], [-6.23, 3.98, 8.78], [-2.2, 5.01, 9.09], [-3.2, 1.4, 10.53], [-4.73, 2.02, 10.51], [-2.31, 5.38, 10.66], [-2.07, 2.47, 11.05], [-3.91, 4.83, 11.5], [-5.84, 2.44, 11.66], [-3.17, 0.18, 11.61], [-5.47, 3.92, 12.16], [-6.55, 5.7, 12.37], [-0.5, 1.28, 12.79], [-2.93, 5.03, 13.29], [-2.16, 0.61, 13.71], [-3.25, 2.39, 13.92], [-5.57, 6.12, 14.38], [-2.94, 3.88, 14.44], [-4.81, 1.47, 14.56], [-1.47, 3.9, 15.16], [-1.08, 0.83, 15.48], [-4.11, 4.26, 15.52], [-5.58, 4.98, 15.53], [-1.39, 1.36, 16.97], [-2.86, 2.08, 16.99], [-5.89, 5.51, 17.03], [-5.5, 2.44, 17.35], [-2.16, 4.87, 17.94], [-4.03, 2.46, 18.06], [-1.4, 0.21, 18.13], [-3.72, 3.95, 18.59], [-4.81, 5.73, 18.8], [-4.04, 1.31, 19.22], [-6.47, 5.06, 19.71], [-0.42, 0.64, 20.13], [-1.55, 2.43, 20.33], [-3.79, 6.16, 20.93], [-1.2, 3.9, 20.85], [-3.06, 1.48, 20.99], [-4.95, 3.91, 21.54], [-4.61, 0.9, 21.89], [-2.28, 4.33, 22.04], [-3.82, 4.98, 22.06], [-4.91, 1.41, 23.4], [-1.06, 2.13, 23.5], [-4.15, 5.35, 23.59], [-3.66, 2.4, 23.85], [-5.7, 5.02, 24.72], [-2.25, 2.26, 24.64], [-5.01, 0.23, 24.47], [-1.85, 3.74, 25.29], [-3.0, 5.67, 25.27], [-2.23, 1.01, 25.65], [-10.23, 5.27, 6.8], [-9.14, 0.52, 7.44], [-10.16, 2.44, 7.3], [-7.29, 6.35, 8.22], [-10.14, 4.02, 7.77], [-6.28, 1.72, 8.47], [-8.86, 4.19, 8.79], [-8.03, 1.09, 9.01], [-11.51, 3.98, 8.78], [-7.48, 5.01, 9.09], [-8.48, 1.4, 10.53], [-10.01, 2.02, 10.51], [-7.59, 5.38, 10.66], [-7.35, 2.47, 11.05], [-9.19, 4.83, 11.5], [-11.12, 2.44, 11.66], [-8.46, 0.18, 11.61], [-10.75, 3.92, 12.16], [-11.83, 5.7, 12.37], [-5.78, 1.28, 12.79], [-8.22, 5.03, 13.29], [-7.45, 0.61, 13.71], [-8.53, 2.39, 13.92], [-10.86, 6.12, 14.38], [-8.22, 3.88, 14.44], [-10.09, 1.47, 14.56], [-6.75, 3.9, 15.16], [-6.37, 0.83, 15.48], [-9.4, 4.26, 15.52], [-10.86, 4.98, 15.53], [-6.68, 1.36, 16.97], [-8.14, 2.08, 16.99], [-11.17, 5.51, 17.03], [-10.78, 2.44, 17.35], [-7.45, 4.87, 17.94], [-9.32, 2.46, 18.06], [-6.68, 0.21, 18.13], [-9.01, 3.95, 18.59], [-10.09, 5.73, 18.8], [-9.32, 1.31, 19.22], [-11.76, 5.06, 19.71], [-5.71, 0.64, 20.13], [-6.76, 2.42, 20.32], [-9.12, 6.16, 20.82], [-6.44, 3.9, 20.87], [-8.33, 1.54, 20.97], [-10.28, 3.89, 21.53], [-9.91, 0.93, 21.81], [-7.65, 4.27, 21.92], [-9.11, 4.97, 21.93], [-10.21, 1.3, 23.36], [-6.35, 2.18, 23.36], [-9.58, 5.4, 23.43], [-9.02, 2.34, 23.77], [-11.33, 4.65, 23.85], [-7.54, 2.57, 24.44], [-12.09, 6.39, 24.23], [-7.37, 4.11, 24.82], [-8.5, 5.93, 24.95], [-7.4, 1.52, 25.64], [-5.55, 1.91, 49.2], [-6.24, 5.67, 49.2], [-1.79, 1.65, 48.61], [-5.02, 0.58, 48.02], [-4.33, 4.03, 47.45], [-3.35, 1.42, 47.46], [-6.27, 5.73, 46.3], [-5.51, 1.86, 46.31], [-3.84, 2.72, 45.82], [-4.71, 5.93, 44.99], [-3.14, 1.5, 44.59], [-4.54, 3.94, 44.59], [-5.72, 1.79, 43.27], [-6.05, 5.79, 43.27], [-1.79, 1.65, 42.91], [-5.02, 0.58, 42.02], [-4.34, 3.97, 41.58], [-3.34, 1.47, 41.58], [-6.26, 5.75, 40.38], [-5.52, 1.83, 40.38], [-3.84, 2.72, 39.94], [-4.71, 5.93, 39.06], [-3.13, 1.51, 38.69], [-4.54, 3.93, 38.69], [-5.72, 1.79, 37.35], [-6.05, 5.79, 37.35], [-1.79, 1.65, 36.98], [-5.02, 0.58, 36.1], [-4.34, 3.97, 35.66], [-3.34, 1.47, 35.66], [-6.26, 5.75, 34.46], [-5.52, 1.83, 34.46], [-3.84, 2.72, 34.01], [-4.71, 5.93, 33.13], [-3.13, 1.51, 32.77], [-4.54, 3.93, 32.77], [-5.65, 1.77, 31.61], [-6.04, 5.77, 31.45], [-1.78, 1.66, 31.04], [-4.92, 0.67, 30.25], [-4.49, 4.34, 29.69], [-3.23, 1.36, 29.69], [-6.32, 6.04, 28.44], [-5.59, 2.21, 29.06], [-4.56, 3.54, 27.86], [-3.03, 0.53, 27.53], [-4.37, 2.0, 26.87], [-4.55, 4.98, 26.49], [-3.19, 6.2, 49.2], [-2.14, 3.53, 49.2], [-9.99, 5.94, 48.61], [-2.66, 4.87, 48.02], [-10.8, 1.89, 47.45], [-11.55, 5.7, 47.46], [-2.16, 3.58, 46.3], [-3.15, 6.15, 46.31], [-10.3, 0.58, 45.82], [-11.17, 3.79, 44.99], [-11.34, 5.78, 44.59], [-11.0, 1.8, 44.59], [-3.36, 6.08, 43.27], [-1.95, 3.65, 43.27], [-9.99, 5.93, 42.91], [-2.66, 4.86, 42.02], [-10.8, 1.83, 41.58], [-11.54, 5.75, 41.58], [-2.16, 3.61, 40.38], [-3.16, 6.12, 40.38], [-10.3, 0.58, 39.94], [-11.17, 3.79, 39.06], [-11.34, 5.79, 38.69], [-11.0, 1.79, 38.69], [-3.36, 6.08, 37.35], [-1.95, 3.65, 37.35], [-9.99, 5.93, 36.98], [-2.66, 4.86, 36.1], [-10.8, 1.83, 35.66], [-11.54, 5.75, 35.66], [-2.16, 3.61, 34.46], [-3.16, 6.12, 34.46], [-10.3, 0.58, 34.01], [-11.17, 3.79, 33.13], [-11.34, 5.79, 32.77], [-11.0, 1.79, 32.77], [-3.29, 6.09, 31.41], [-2.0, 3.67, 31.3], [-9.96, 5.93, 31.04], [-2.66, 4.94, 30.1], [-10.81, 1.9, 29.7], [-11.5, 5.69, 29.64], [-2.58, 3.69, 28.26], [-3.09, 6.33, 28.46], [-10.18, 0.68, 27.99], [-11.34, 3.85, 27.38], [-11.45, 5.76, 26.81], [-10.68, 2.04, 26.86], [-9.65, 4.06, 49.2], [-8.6, 1.39, 49.2], [-5.89, 3.79, 48.61], [-9.12, 2.72, 48.02], [-8.44, 6.17, 47.45], [-7.45, 3.56, 47.46], [-8.63, 1.44, 46.3], [-9.62, 4.01, 46.31], [-7.94, 4.86, 45.82], [-7.07, 1.65, 44.99], [-7.24, 3.64, 44.59], [-8.64, 6.08, 44.59], [-9.82, 3.94, 43.27], [-8.41, 1.51, 43.27], [-5.89, 3.79, 42.91], [-9.12, 2.72, 42.02], [-8.44, 6.12, 41.58], [-7.44, 3.61, 41.58], [-8.62, 1.47, 40.38], [-9.62, 3.97, 40.38], [-7.94, 4.86, 39.94], [-7.07, 1.65, 39.06], [-7.23, 3.65, 38.69], [-8.64, 6.08, 38.69], [-9.82, 3.94, 37.35], [-8.41, 1.51, 37.35], [-5.89, 3.79, 36.98], [-9.12, 2.72, 36.1], [-8.44, 6.12, 35.66], [-7.44, 3.61, 35.66], [-8.62, 1.47, 34.46], [-9.62, 3.97, 34.46], [-7.94, 4.86, 34.01], [-7.07, 1.65, 33.13], [-7.23, 3.65, 32.77], [-8.64, 6.08, 32.77], [-9.88, 3.95, 31.44], [-8.42, 1.49, 31.43], [-5.86, 3.73, 31.1], [-9.14, 2.72, 30.23], [-8.39, 6.22, 29.69], [-7.52, 3.76, 29.96], [-8.5, 1.49, 28.6], [-9.59, 3.96, 28.53], [-7.85, 4.79, 28.24], [-6.77, 1.43, 27.54], [-6.62, 3.62, 27.39], [-8.56, 5.85, 26.88]], "largest_force_eV_per_A": 0.032}, "notes_on_the_results": {"warnings": ["In the slab of ScTaO₄, the elements' potentials have shifted from the bulk's by amounts that differ by 0.43 eV, and their mean places its edges.", "The joined cell has rearranged, moving an atom of O in ScTaO₄ by 1.3 Å, and another search could end elsewhere."]}, "run_times": ["structure search with the learned potential PET-MAD and D3 (264 atoms): 1,257 s on 16 vCPUs (AMD EPYC).", "r²SCAN+rVV10 potentials and edges of a bulk crystal in our DFT code, 2 runs (12 to 20 atoms): 5 to 7 s each on 16 vCPUs (AMD EPYC).", "HSE06 band edges of a bulk crystal in our DFT code, 2 runs (12 to 20 atoms): 11 to 13 s each on 16 vCPUs (AMD EPYC).", "r²SCAN+rVV10 relaxation of a slab in our DFT code, 3 runs (120 to 264 atoms): 78 to 1,159 s each on 16 vCPUs (AMD EPYC).", "r²SCAN+rVV10 single point of a slab in our DFT code, 3 runs (120 to 264 atoms): 73 to 349 s each on 16 vCPUs (AMD EPYC, Intel Xeon)."]}